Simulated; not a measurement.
{"title": "Electromigration through the bulk of Ni5Al3: activation energies and diffusion coefficients", "crystal": {"formula": "Ni5Al3", "structure": "space group Cmmm", "space group": "Cmmm (65)", "r²SCAN conventional cell's edges in Å, and its angles": [6.577, 7.402, 3.728, 90.0, 90.0, 90.0]}, "method": "Plane-wave PAW DFT in our DFT code, in a periodic cell of 128 sites, at the perfect crystal's lattice at 0 K, with no spin–orbit coupling or zero-point energy. The learned potential PET-MAD proposed the starting structures, and gives none of the values. Structures and vibrations are r²SCAN's, without spin, with 0.25 eV of Gaussian smearing and k-points about 0.25 Å⁻¹ apart. Energies are single points on an interpolated mesh that is three times as fine, extrapolated from 0.15 eV of smearing to none, each with a search for lower electronic and magnetic states at 0.32 Å⁻¹. PBEsol and RPBE take those structures, scaled to their own volumes of the crystal. The smooth cutoff's middle is 480 eV in r²SCAN and 360 eV in the others. Each energy is corrected to zero pressure, by r²SCAN's stress and bulk modulus. Saddles are from climbing-image elastic bands, and each carrier counts only the lowest routes that were found.", "lab_check": "This method missed its lab check. The main method differed from the measured values of 12 energies of vacancies' formation and migration by 12% on average; 5 elements' activation energies of self-diffusion by 3% on average; 5 elements' diffusion coefficients at high temperatures by a factor of 6.9 on average (all too low); 7 tracers' activation energies in compounds by 27% on average (5 too high); and 4 tracers' diffusion coefficients in compounds by a factor of 110 on average (all too low). Those are in Al, Co, Cu, Mo, MoSi2, Ni2Si, Ni3Al, NiAl, TiAl and W, and we found no firm value for Ru, Rh or Ir. Only the compounds' tracers were outside our limits. Compounds were taken as exactly stoichiometric, though a slight excess of one element can move their energies by more than these misses.", "our_tests": "In r²SCAN, in five or six crystals of high symmetry, cells of over twice the size moved 24 single defects' formation energies by 2% on average (0.13 eV at most), and 10 vacancies' barriers by 2% (0.08 eV). One of those cells' 9 searches for an interstitial missed its lowest form, by 0.2 eV. Denser k-points moved such energies by under 1% on average, and prefactors by up to threefold. A second search, on another potential, repeated 20 of 20 defects' barriers, and VASP's single points differed on 13 by under 1% on average (0.04 eV at most). A search can still miss a lower form or route. ", "about": "A current moves atoms by biasing their diffusion, and this gives that diffusion through the bulk, from the listed carriers alone. Their walks' count of parallel paths can be threefold off. A narrow line's surfaces and boundaries are usually faster. An activation energy is the slope of an Arrhenius plot at 300 °C, and includes the carrier's formation. An element's D is its drift speed under a unit force on its atoms, times kT. It counts only net transport. Cycles that swap like atoms add nothing to it, so a tracer can diffuse many times faster, with a lower activation energy. The faster element's drift first changes the composition, while a void needs whole formula units to leave, whose D is that with the composition kept. The divacancy has one vacancy of each element, and an antisite's vacancy is on the sites that the antisite has joined. Defects are dilute and in equilibrium, which a real film may be far from at 400 °C or less. All methods take their entropies from r²SCAN's classical harmonic vibrations, with any under 1.0 THz raised to that, and with an even thermal expansion to first order. Electrons' and spins' entropies are left out. A compound's formation energies are effective ones: the slope of the Arrhenius plot of a defect's number at 300 °C, at a fixed composition, which is about zero for the defect that holds an excess. An excess of either element is held in solution, though a real crystal may shed it as another phase. The temperatures stand for a working chip, an accelerated test and the hottest step in making its wiring, at zero pressure. The current's force isn't calculated here.", "carriers that rest as other defects, in r²SCAN": {"Al interstitial": "Al on Ni's site and Ni interstitial"}, "by composition": {"stoichiometric": {"along a": {"each carrier's activation energy at its limiting saddle, eV": {"Al vacancy": {"r²SCAN": 4.02, "PBEsol": 3.94, "RPBE": 3.51}, "Ni vacancy": {"r²SCAN": 2.51, "PBEsol": 2.41, "RPBE": 2.14}, "Al antisite with a vacancy": {"r²SCAN": 3.8, "PBEsol": 3.64, "RPBE": 3.28}, "Ni antisite with a vacancy": {"r²SCAN": 4.09, "PBEsol": 4.07, "RPBE": 3.62}, "divacancy": {"r²SCAN": 4.08, "PBEsol": 4.1, "RPBE": 3.58}, "Al interstitial": {"r²SCAN": 5.15, "PBEsol": 4.86, "RPBE": 4.49}, "Ni interstitial": {"r²SCAN": 4.36, "PBEsol": 4.2, "RPBE": 3.92}}, "Al": {"set mainly, in r²SCAN at 300 °C, by the": "Al antisite with a vacancy", "activation energy, eV": {"r²SCAN": 3.81, "PBEsol": 3.65, "RPBE": 3.29, "spread": "0.52 eV, or 15% of their mean size"}, "r²SCAN prefactor, cm²/s": 0.5, "r²SCAN activation volume, in atoms' volumes": 0.94, "log10 of D, in cm²/s": {"100 °C": {"r²SCAN": -51.7, "PBEsol": -49.7, "RPBE": -44.8, "spread": 6.9}, "300 °C": {"r²SCAN": -33.8, "PBEsol": -32.5, "RPBE": -29.3, "spread": 4.5}, "400 °C": {"r²SCAN": -28.8, "PBEsol": -27.7, "RPBE": -25.0, "spread": 3.8}}}, "Ni": {"set mainly, in r²SCAN at 300 °C, by the": "Ni vacancy", "activation energy, eV": {"r²SCAN": 2.51, "PBEsol": 2.41, "RPBE": 2.14, "spread": "0.37 eV, or 16% of their mean size"}, "r²SCAN prefactor, cm²/s": 0.02, "r²SCAN activation volume, in atoms' volumes": 0.77, "log10 of D, in cm²/s": {"100 °C": {"r²SCAN": -35.5, "PBEsol": -34.2, "RPBE": -30.6, "spread": 4.9}, "300 °C": {"r²SCAN": -23.7, "PBEsol": -22.8, "RPBE": -20.5, "spread": 3.2}, "400 °C": {"r²SCAN": -20.4, "PBEsol": -19.7, "RPBE": -17.7, "spread": 2.7}}}, "whole formula units": {"set mainly, in r²SCAN at 300 °C, by the": "Al antisite with a vacancy", "activation energy, eV": {"r²SCAN": 3.81, "PBEsol": 3.65, "RPBE": 3.29, "spread": "0.52 eV, or 15% of their mean size"}, "r²SCAN prefactor, cm²/s": 1.0, "r²SCAN activation volume, in atoms' volumes": 0.94, "log10 of D, in cm²/s": {"100 °C": {"r²SCAN": -51.3, "PBEsol": -49.2, "RPBE": -44.3, "spread": 7.0}, "300 °C": {"r²SCAN": -33.4, "PBEsol": -32.0, "RPBE": -28.8, "spread": 4.6}, "400 °C": {"r²SCAN": -28.4, "PBEsol": -27.3, "RPBE": -24.5, "spread": 3.9}}}}, "along b": {"each carrier's activation energy at its limiting saddle, eV": {"Al vacancy": {"r²SCAN": 3.68, "PBEsol": 3.66, "RPBE": 3.27}, "Ni vacancy": {"r²SCAN": 2.51, "PBEsol": 2.41, "RPBE": 2.14}, "Al antisite with a vacancy": {"r²SCAN": 3.8, "PBEsol": 3.64, "RPBE": 3.28}, "Ni antisite with a vacancy": {"r²SCAN": 4.04, "PBEsol": 4.04, "RPBE": 3.58}, "divacancy": {"r²SCAN": 3.89, "PBEsol": 3.91, "RPBE": 3.43}, "Al interstitial": {"r²SCAN": 5.59, "PBEsol": 5.46, "RPBE": 4.94}, "Ni interstitial": {"r²SCAN": 4.26, "PBEsol": 4.14, "RPBE": 3.76}}, "Al": {"set mainly, in r²SCAN at 300 °C, by the": "Al vacancy", "activation energy, eV": {"r²SCAN": 3.69, "PBEsol": 3.66, "RPBE": 3.28, "spread": "0.41 eV, or 12% of their mean size"}, "r²SCAN prefactor, cm²/s": 1.0, "r²SCAN activation volume, in atoms' volumes": 0.82, "log10 of D, in cm²/s": {"100 °C": {"r²SCAN": -49.7, "PBEsol": -49.1, "RPBE": -44.0, "spread": 5.7}, "300 °C": {"r²SCAN": -32.3, "PBEsol": -31.9, "RPBE": -28.6, "spread": 3.7}, "400 °C": {"r²SCAN": -27.5, "PBEsol": -27.1, "RPBE": -24.3, "spread": 3.2}}}, "Ni": {"set mainly, in r²SCAN at 300 °C, by the": "Ni vacancy", "activation energy, eV": {"r²SCAN": 2.51, "PBEsol": 2.41, "RPBE": 2.14, "spread": "0.37 eV, or 16% of their mean size"}, "r²SCAN prefactor, cm²/s": 0.03, "r²SCAN activation volume, in atoms' volumes": 0.77, "log10 of D, in cm²/s": {"100 °C": {"r²SCAN": -35.4, "PBEsol": -34.1, "RPBE": -30.5, "spread": 4.9}, "300 °C": {"r²SCAN": -23.6, "PBEsol": -22.7, "RPBE": -20.4, "spread": 3.2}, "400 °C": {"r²SCAN": -20.3, "PBEsol": -19.6, "RPBE": -17.6, "spread": 2.7}}}, "whole formula units": {"set mainly, in r²SCAN at 300 °C, by the": "Al vacancy", "activation energy, eV": {"r²SCAN": 3.69, "PBEsol": 3.66, "RPBE": 3.28, "spread": "0.41 eV, or 12% of their mean size"}, "r²SCAN prefactor, cm²/s": 4.0, "r²SCAN activation volume, in atoms' volumes": 0.82, "log10 of D, in cm²/s": {"100 °C": {"r²SCAN": -49.2, "PBEsol": -48.7, "RPBE": -43.6, "spread": 5.6}, "300 °C": {"r²SCAN": -31.9, "PBEsol": -31.5, "RPBE": -28.1, "spread": 3.8}, "400 °C": {"r²SCAN": -27.1, "PBEsol": -26.7, "RPBE": -23.9, "spread": 3.2}}}}, "along c": {"each carrier's activation energy at its limiting saddle, eV": {"Al vacancy": {"r²SCAN": 2.96, "PBEsol": 2.88, "RPBE": 2.56}, "Ni vacancy": {"r²SCAN": 3.01, "PBEsol": 2.93, "RPBE": 2.61}, "Al antisite with a vacancy": {"r²SCAN": 3.46, "PBEsol": 3.3, "RPBE": 2.99}, "Ni antisite with a vacancy": {"r²SCAN": 3.6, "PBEsol": 3.53, "RPBE": 3.15}, "divacancy": {"r²SCAN": 3.75, "PBEsol": 3.66, "RPBE": 3.28}, "Al interstitial": {"r²SCAN": 5.59, "PBEsol": 5.46, "RPBE": 4.94}, "Ni interstitial": {"r²SCAN": 4.26, "PBEsol": 4.14, "RPBE": 3.76}}, "Al": {"set mainly, in r²SCAN at 300 °C, by the": "Al vacancy", "activation energy, eV": {"r²SCAN": 2.97, "PBEsol": 2.88, "RPBE": 2.57, "spread": "0.40 eV, or 14% of their mean size"}, "r²SCAN prefactor, cm²/s": 0.1, "r²SCAN activation volume, in atoms' volumes": 0.69, "log10 of D, in cm²/s": {"100 °C": {"r²SCAN": -41.1, "PBEsol": -40.0, "RPBE": -35.7, "spread": 5.4}, "300 °C": {"r²SCAN": -27.1, "PBEsol": -26.4, "RPBE": -23.6, "spread": 3.5}, "400 °C": {"r²SCAN": -23.2, "PBEsol": -22.6, "RPBE": -20.2, "spread": 3.0}}}, "Ni": {"set mainly, in r²SCAN at 300 °C, by the": "Ni vacancy", "activation energy, eV": {"r²SCAN": 3.06, "PBEsol": 2.96, "RPBE": 2.66, "spread": "0.40 eV, or 14% of their mean size"}, "r²SCAN prefactor, cm²/s": 0.1, "r²SCAN activation volume, in atoms' volumes": 0.88, "log10 of D, in cm²/s": {"100 °C": {"r²SCAN": -42.1, "PBEsol": -40.6, "RPBE": -36.5, "spread": 5.6}, "300 °C": {"r²SCAN": -27.8, "PBEsol": -26.6, "RPBE": -24.1, "spread": 3.7}, "400 °C": {"r²SCAN": -23.8, "PBEsol": -22.8, "RPBE": -20.6, "spread": 3.2}}}, "whole formula units": {"set mainly, in r²SCAN at 300 °C, by the": "Ni vacancy", "activation energy, eV": {"r²SCAN": 3.04, "PBEsol": 2.94, "RPBE": 2.64, "spread": "0.40 eV, or 14% of their mean size"}, "r²SCAN prefactor, cm²/s": 0.1, "r²SCAN activation volume, in atoms' volumes": 0.86, "log10 of D, in cm²/s": {"100 °C": {"r²SCAN": -41.9, "PBEsol": -40.4, "RPBE": -36.4, "spread": 5.5}, "300 °C": {"r²SCAN": -27.6, "PBEsol": -26.6, "RPBE": -23.9, "spread": 3.7}, "400 °C": {"r²SCAN": -23.6, "PBEsol": -22.7, "RPBE": -20.5, "spread": 3.1}}}}}, "0.2 at.% more Al": {"along a": {"each carrier's activation energy at its limiting saddle, eV": {"Al vacancy": {"r²SCAN": 4.29, "PBEsol": 4.21, "RPBE": 3.77}, "Ni vacancy": {"r²SCAN": 2.34, "PBEsol": 2.24, "RPBE": 1.98}, "Al antisite with a vacancy": {"r²SCAN": 3.2, "PBEsol": 3.04, "RPBE": 2.71}, "Ni antisite with a vacancy": {"r²SCAN": 4.8, "PBEsol": 4.79, "RPBE": 4.3}, "divacancy": {"r²SCAN": 4.18, "PBEsol": 4.21, "RPBE": 3.68}, "Al interstitial": {"r²SCAN": 4.88, "PBEsol": 4.59, "RPBE": 4.23}, "Ni interstitial": {"r²SCAN": 4.52, "PBEsol": 4.37, "RPBE": 4.07}}, "Al": {"set mainly, in r²SCAN at 300 °C, by the": "Al antisite with a vacancy", "activation energy, eV": {"r²SCAN": 3.2, "PBEsol": 3.04, "RPBE": 2.71, "spread": "0.49 eV, or 16% of their mean size"}, "r²SCAN prefactor, cm²/s": 0.0007, "r²SCAN activation volume, in atoms' volumes": 0.91, "log10 of D, in cm²/s": {"100 °C": {"r²SCAN": -46.5, "PBEsol": -44.2, "RPBE": -39.8, "spread": 6.7}, "300 °C": {"r²SCAN": -31.4, "PBEsol": -29.9, "RPBE": -27.0, "spread": 4.4}, "400 °C": {"r²SCAN": -27.2, "PBEsol": -25.9, "RPBE": -23.5, "spread": 3.7}}}, "Ni": {"set mainly, in r²SCAN at 300 °C, by the": "Ni vacancy", "activation energy, eV": {"r²SCAN": 2.34, "PBEsol": 2.24, "RPBE": 1.98, "spread": "0.36 eV, or 17% of their mean size"}, "r²SCAN prefactor, cm²/s": 0.004, "r²SCAN activation volume, in atoms' volumes": 0.76, "log10 of D, in cm²/s": {"100 °C": {"r²SCAN": -34.1, "PBEsol": -32.7, "RPBE": -29.2, "spread": 4.9}, "300 °C": {"r²SCAN": -23.0, "PBEsol": -22.1, "RPBE": -19.9, "spread": 3.1}, "400 °C": {"r²SCAN": -20.0, "PBEsol": -19.2, "RPBE": -17.3, "spread": 2.7}}}, "whole formula units": {"set mainly, in r²SCAN at 300 °C, by the": "Al antisite with a vacancy", "activation energy, eV": {"r²SCAN": 3.2, "PBEsol": 3.04, "RPBE": 2.71, "spread": "0.49 eV, or 16% of their mean size"}, "r²SCAN prefactor, cm²/s": 0.002, "r²SCAN activation volume, in atoms' volumes": 0.91, "log10 of D, in cm²/s": {"100 °C": {"r²SCAN": -46.0, "PBEsol": -43.8, "RPBE": -39.4, "spread": 6.6}, "300 °C": {"r²SCAN": -30.9, "PBEsol": -29.5, "RPBE": -26.6, "spread": 4.3}, "400 °C": {"r²SCAN": -26.7, "PBEsol": -25.5, "RPBE": -23.1, "spread": 3.6}}}}, "along b": {"each carrier's activation energy at its limiting saddle, eV": {"Al vacancy": {"r²SCAN": 3.95, "PBEsol": 3.93, "RPBE": 3.53}, "Ni vacancy": {"r²SCAN": 2.34, "PBEsol": 2.24, "RPBE": 1.98}, "Al antisite with a vacancy": {"r²SCAN": 3.2, "PBEsol": 3.04, "RPBE": 2.71}, "Ni antisite with a vacancy": {"r²SCAN": 4.74, "PBEsol": 4.75, "RPBE": 4.26}, "divacancy": {"r²SCAN": 3.99, "PBEsol": 4.01, "RPBE": 3.54}, "Al interstitial": {"r²SCAN": 5.32, "PBEsol": 5.19, "RPBE": 4.68}, "Ni interstitial": {"r²SCAN": 4.42, "PBEsol": 4.31, "RPBE": 3.91}}, "Al": {"set mainly, in r²SCAN at 300 °C, by the": "Al antisite with a vacancy", "activation energy, eV": {"r²SCAN": 3.21, "PBEsol": 3.04, "RPBE": 2.71, "spread": "0.50 eV, or 17% of their mean size"}, "r²SCAN prefactor, cm²/s": 0.0009, "r²SCAN activation volume, in atoms' volumes": 0.91, "log10 of D, in cm²/s": {"100 °C": {"r²SCAN": -46.4, "PBEsol": -44.1, "RPBE": -39.7, "spread": 6.7}, "300 °C": {"r²SCAN": -31.3, "PBEsol": -29.8, "RPBE": -26.9, "spread": 4.4}, "400 °C": {"r²SCAN": -27.0, "PBEsol": -25.8, "RPBE": -23.4, "spread": 3.6}}}, "Ni": {"set mainly, in r²SCAN at 300 °C, by the": "Ni vacancy", "activation energy, eV": {"r²SCAN": 2.34, "PBEsol": 2.24, "RPBE": 1.98, "spread": "0.36 eV, or 17% of their mean size"}, "r²SCAN prefactor, cm²/s": 0.005, "r²SCAN activation volume, in atoms' volumes": 0.76, "log10 of D, in cm²/s": {"100 °C": {"r²SCAN": -34.0, "PBEsol": -32.6, "RPBE": -29.1, "spread": 4.9}, "300 °C": {"r²SCAN": -22.9, "PBEsol": -22.0, "RPBE": -19.8, "spread": 3.1}, "400 °C": {"r²SCAN": -19.9, "PBEsol": -19.1, "RPBE": -17.2, "spread": 2.7}}}, "whole formula units": {"set mainly, in r²SCAN at 300 °C, by the": "Al antisite with a vacancy", "activation energy, eV": {"r²SCAN": 3.21, "PBEsol": 3.04, "RPBE": 2.71, "spread": "0.50 eV, or 17% of their mean size"}, "r²SCAN prefactor, cm²/s": 0.003, "r²SCAN activation volume, in atoms' volumes": 0.91, "log10 of D, in cm²/s": {"100 °C": {"r²SCAN": -45.9, "PBEsol": -43.7, "RPBE": -39.3, "spread": 6.6}, "300 °C": {"r²SCAN": -30.8, "PBEsol": -29.4, "RPBE": -26.5, "spread": 4.3}, "400 °C": {"r²SCAN": -26.6, "PBEsol": -25.4, "RPBE": -22.9, "spread": 3.7}}}}, "along c": {"each carrier's activation energy at its limiting saddle, eV": {"Al vacancy": {"r²SCAN": 3.23, "PBEsol": 3.15, "RPBE": 2.82}, "Ni vacancy": {"r²SCAN": 2.85, "PBEsol": 2.76, "RPBE": 2.46}, "Al antisite with a vacancy": {"r²SCAN": 2.87, "PBEsol": 2.7, "RPBE": 2.42}, "Ni antisite with a vacancy": {"r²SCAN": 4.3, "PBEsol": 4.24, "RPBE": 3.82}, "divacancy": {"r²SCAN": 3.86, "PBEsol": 3.77, "RPBE": 3.39}, "Al interstitial": {"r²SCAN": 5.32, "PBEsol": 5.19, "RPBE": 4.68}, "Ni interstitial": {"r²SCAN": 4.42, "PBEsol": 4.31, "RPBE": 3.91}}, "Al": {"set mainly, in r²SCAN at 300 °C, by the": "Al vacancy", "shares in that control, as d ln D / d ln(the carrier's rate)": {"Al vacancy": 0.64, "Al antisite with a vacancy": 0.36}, "activation energy, eV": {"r²SCAN": 3.1, "PBEsol": 2.78, "RPBE": 2.59, "spread": "0.51 eV, or 18% of their mean size"}, "r²SCAN prefactor, cm²/s": 0.2, "r²SCAN activation volume, in atoms' volumes": 0.79, "log10 of D, in cm²/s": {"100 °C": {"r²SCAN": -41.9, "PBEsol": -39.6, "RPBE": -35.9, "spread": 6.0}, "300 °C": {"r²SCAN": -28.0, "PBEsol": -26.9, "RPBE": -24.3, "spread": 3.7}, "400 °C": {"r²SCAN": -23.9, "PBEsol": -23.2, "RPBE": -20.8, "spread": 3.1}}}, "Ni": {"set mainly, in r²SCAN at 300 °C, by the": "Ni vacancy", "activation energy, eV": {"r²SCAN": 2.89, "PBEsol": 2.77, "RPBE": 2.48, "spread": "0.41 eV, or 15% of their mean size"}, "r²SCAN prefactor, cm²/s": 0.02, "r²SCAN activation volume, in atoms' volumes": 0.88, "log10 of D, in cm²/s": {"100 °C": {"r²SCAN": -40.6, "PBEsol": -38.9, "RPBE": -35.0, "spread": 5.6}, "300 °C": {"r²SCAN": -27.0, "PBEsol": -25.9, "RPBE": -23.4, "spread": 3.6}, "400 °C": {"r²SCAN": -23.3, "PBEsol": -22.2, "RPBE": -20.1, "spread": 3.2}}}, "whole formula units": {"set mainly, in r²SCAN at 300 °C, by the": "Al vacancy", "shares in that control, as d ln D / d ln(the carrier's rate)": {"Al vacancy": 0.58, "Ni vacancy": 0.25, "Al antisite with a vacancy": 0.17}, "activation energy, eV": {"r²SCAN": 3.09, "PBEsol": 2.83, "RPBE": 2.62, "spread": "0.46 eV, or 16% of their mean size"}, "r²SCAN prefactor, cm²/s": 0.3, "r²SCAN activation volume, in atoms' volumes": 0.79, "log10 of D, in cm²/s": {"100 °C": {"r²SCAN": -41.7, "PBEsol": -39.7, "RPBE": -35.9, "spread": 5.8}, "300 °C": {"r²SCAN": -27.7, "PBEsol": -26.7, "RPBE": -24.1, "spread": 3.6}, "400 °C": {"r²SCAN": -23.7, "PBEsol": -22.9, "RPBE": -20.6, "spread": 3.1}}}}}, "0.2 at.% more Ni": {"along a": {"each carrier's activation energy at its limiting saddle, eV": {"Al vacancy": {"r²SCAN": 3.75, "PBEsol": 3.66, "RPBE": 3.25}, "Ni vacancy": {"r²SCAN": 2.67, "PBEsol": 2.57, "RPBE": 2.29}, "Al antisite with a vacancy": {"r²SCAN": 4.39, "PBEsol": 4.25, "RPBE": 3.85}, "Ni antisite with a vacancy": {"r²SCAN": 3.39, "PBEsol": 3.36, "RPBE": 2.95}, "divacancy": {"r²SCAN": 3.97, "PBEsol": 3.99, "RPBE": 3.48}, "Al interstitial": {"r²SCAN": 5.42, "PBEsol": 5.13, "RPBE": 4.75}, "Ni interstitial": {"r²SCAN": 4.2, "PBEsol": 4.04, "RPBE": 3.76}}, "Al": {"set mainly, in r²SCAN at 300 °C, by the": "Ni antisite with a vacancy", "activation energy, eV": {"r²SCAN": 3.43, "PBEsol": 3.4, "RPBE": 2.99, "spread": "0.45 eV, or 14% of their mean size"}, "r²SCAN prefactor, cm²/s": 0.002, "r²SCAN activation volume, in atoms' volumes": 0.82, "log10 of D, in cm²/s": {"100 °C": {"r²SCAN": -48.9, "PBEsol": -48.2, "RPBE": -42.8, "spread": 6.1}, "300 °C": {"r²SCAN": -32.8, "PBEsol": -32.3, "RPBE": -28.8, "spread": 4.0}, "400 °C": {"r²SCAN": -28.3, "PBEsol": -27.9, "RPBE": -24.9, "spread": 3.4}}}, "Ni": {"set mainly, in r²SCAN at 300 °C, by the": "Ni vacancy", "activation energy, eV": {"r²SCAN": 2.67, "PBEsol": 2.57, "RPBE": 2.29, "spread": "0.38 eV, or 15% of their mean size"}, "r²SCAN prefactor, cm²/s": 0.1, "r²SCAN activation volume, in atoms' volumes": 0.78, "log10 of D, in cm²/s": {"100 °C": {"r²SCAN": -37.0, "PBEsol": -35.7, "RPBE": -31.9, "spread": 5.1}, "300 °C": {"r²SCAN": -24.4, "PBEsol": -23.5, "RPBE": -21.1, "spread": 3.3}, "400 °C": {"r²SCAN": -20.9, "PBEsol": -20.2, "RPBE": -18.1, "spread": 2.8}}}, "whole formula units": {"set mainly, in r²SCAN at 300 °C, by the": "Ni antisite with a vacancy", "activation energy, eV": {"r²SCAN": 3.43, "PBEsol": 3.4, "RPBE": 2.99, "spread": "0.45 eV, or 14% of their mean size"}, "r²SCAN prefactor, cm²/s": 0.006, "r²SCAN activation volume, in atoms' volumes": 0.82, "log10 of D, in cm²/s": {"100 °C": {"r²SCAN": -48.5, "PBEsol": -47.8, "RPBE": -42.4, "spread": 6.1}, "300 °C": {"r²SCAN": -32.4, "PBEsol": -31.9, "RPBE": -28.4, "spread": 4.0}, "400 °C": {"r²SCAN": -27.9, "PBEsol": -27.5, "RPBE": -24.5, "spread": 3.4}}}}, "along b": {"each carrier's activation energy at its limiting saddle, eV": {"Al vacancy": {"r²SCAN": 3.41, "PBEsol": 3.38, "RPBE": 3.01}, "Ni vacancy": {"r²SCAN": 2.67, "PBEsol": 2.57, "RPBE": 2.29}, "Al antisite with a vacancy": {"r²SCAN": 4.39, "PBEsol": 4.25, "RPBE": 3.85}, "Ni antisite with a vacancy": {"r²SCAN": 3.34, "PBEsol": 3.33, "RPBE": 2.91}, "divacancy": {"r²SCAN": 3.78, "PBEsol": 3.8, "RPBE": 3.33}, "Al interstitial": {"r²SCAN": 5.86, "PBEsol": 5.74, "RPBE": 5.2}, "Ni interstitial": {"r²SCAN": 4.1, "PBEsol": 3.98, "RPBE": 3.6}}, "Al": {"set mainly, in r²SCAN at 300 °C, by the": "Al vacancy", "activation energy, eV": {"r²SCAN": 3.41, "PBEsol": 3.38, "RPBE": 3.0, "spread": "0.41 eV, or 13% of their mean size"}, "r²SCAN prefactor, cm²/s": 0.06, "r²SCAN activation volume, in atoms' volumes": 0.8, "log10 of D, in cm²/s": {"100 °C": {"r²SCAN": -47.2, "PBEsol": -46.8, "RPBE": -41.7, "spread": 5.5}, "300 °C": {"r²SCAN": -31.1, "PBEsol": -30.9, "RPBE": -27.6, "spread": 3.5}, "400 °C": {"r²SCAN": -26.7, "PBEsol": -26.5, "RPBE": -23.7, "spread": 3.0}}}, "Ni": {"set mainly, in r²SCAN at 300 °C, by the": "Ni vacancy", "activation energy, eV": {"r²SCAN": 2.67, "PBEsol": 2.57, "RPBE": 2.29, "spread": "0.38 eV, or 15% of their mean size"}, "r²SCAN prefactor, cm²/s": 0.1, "r²SCAN activation volume, in atoms' volumes": 0.78, "log10 of D, in cm²/s": {"100 °C": {"r²SCAN": -36.9, "PBEsol": -35.6, "RPBE": -31.8, "spread": 5.1}, "300 °C": {"r²SCAN": -24.3, "PBEsol": -23.4, "RPBE": -21.0, "spread": 3.3}, "400 °C": {"r²SCAN": -20.8, "PBEsol": -20.1, "RPBE": -18.0, "spread": 2.8}}}, "whole formula units": {"set mainly, in r²SCAN at 300 °C, by the": "Al vacancy", "activation energy, eV": {"r²SCAN": 3.41, "PBEsol": 3.38, "RPBE": 3.0, "spread": "0.41 eV, or 13% of their mean size"}, "r²SCAN prefactor, cm²/s": 0.2, "r²SCAN activation volume, in atoms' volumes": 0.8, "log10 of D, in cm²/s": {"100 °C": {"r²SCAN": -46.7, "PBEsol": -46.4, "RPBE": -41.2, "spread": 5.5}, "300 °C": {"r²SCAN": -30.7, "PBEsol": -30.5, "RPBE": -27.2, "spread": 3.5}, "400 °C": {"r²SCAN": -26.3, "PBEsol": -26.1, "RPBE": -23.2, "spread": 3.1}}}}, "along c": {"each carrier's activation energy at its limiting saddle, eV": {"Al vacancy": {"r²SCAN": 2.69, "PBEsol": 2.61, "RPBE": 2.3}, "Ni vacancy": {"r²SCAN": 3.17, "PBEsol": 3.09, "RPBE": 2.77}, "Al antisite with a vacancy": {"r²SCAN": 4.06, "PBEsol": 3.9, "RPBE": 3.56}, "Ni antisite with a vacancy": {"r²SCAN": 2.9, "PBEsol": 2.82, "RPBE": 2.47}, "divacancy": {"r²SCAN": 3.64, "PBEsol": 3.55, "RPBE": 3.18}, "Al interstitial": {"r²SCAN": 5.86, "PBEsol": 5.74, "RPBE": 5.2}, "Ni interstitial": {"r²SCAN": 4.1, "PBEsol": 3.98, "RPBE": 3.6}}, "Al": {"set mainly, in r²SCAN at 300 °C, by the": "Al vacancy", "activation energy, eV": {"r²SCAN": 2.7, "PBEsol": 2.61, "RPBE": 2.31, "spread": "0.39 eV, or 15% of their mean size"}, "r²SCAN prefactor, cm²/s": 0.006, "r²SCAN activation volume, in atoms' volumes": 0.68, "log10 of D, in cm²/s": {"100 °C": {"r²SCAN": -38.7, "PBEsol": -37.5, "RPBE": -33.4, "spread": 5.3}, "300 °C": {"r²SCAN": -26.0, "PBEsol": -25.2, "RPBE": -22.6, "spread": 3.4}, "400 °C": {"r²SCAN": -22.4, "PBEsol": -21.8, "RPBE": -19.6, "spread": 2.8}}}, "Ni": {"set mainly, in r²SCAN at 300 °C, by the": "Ni vacancy", "activation energy, eV": {"r²SCAN": 3.19, "PBEsol": 3.12, "RPBE": 2.8, "spread": "0.39 eV, or 13% of their mean size"}, "r²SCAN prefactor, cm²/s": 0.5, "r²SCAN activation volume, in atoms' volumes": 0.88, "log10 of D, in cm²/s": {"100 °C": {"r²SCAN": -42.9, "PBEsol": -41.8, "RPBE": -37.5, "spread": 5.4}, "300 °C": {"r²SCAN": -28.4, "PBEsol": -27.3, "RPBE": -24.7, "spread": 3.7}, "400 °C": {"r²SCAN": -24.2, "PBEsol": -23.3, "RPBE": -21.0, "spread": 3.2}}}, "whole formula units": {"set mainly, in r²SCAN at 300 °C, by the": "Ni vacancy", "activation energy, eV": {"r²SCAN": 3.19, "PBEsol": 3.11, "RPBE": 2.8, "spread": "0.40 eV, or 13% of their mean size"}, "r²SCAN prefactor, cm²/s": 0.7, "r²SCAN activation volume, in atoms' volumes": 0.88, "log10 of D, in cm²/s": {"100 °C": {"r²SCAN": -42.7, "PBEsol": -41.6, "RPBE": -37.3, "spread": 5.4}, "300 °C": {"r²SCAN": -28.2, "PBEsol": -27.1, "RPBE": -24.5, "spread": 3.7}, "400 °C": {"r²SCAN": -24.0, "PBEsol": -23.1, "RPBE": -20.8, "spread": 3.2}}}}}}, "for reference, copper, calculated alike": {"set mainly, in r²SCAN at 300 °C, by the": "Cu vacancy", "activation energy, eV": {"r²SCAN": 1.96, "PBEsol": 2.07, "RPBE": 1.68, "spread": "0.39 eV, or 20% of their mean size"}, "r²SCAN prefactor, cm²/s": 0.05, "r²SCAN activation volume, in atoms' volumes": 0.83, "log10 of D, in cm²/s": {"100 °C": {"r²SCAN": -27.8, "PBEsol": -29.3, "RPBE": -24.1, "spread": 5.2}, "300 °C": {"r²SCAN": -18.6, "PBEsol": -19.5, "RPBE": -16.1, "spread": 3.4}, "400 °C": {"r²SCAN": -16.0, "PBEsol": -16.8, "RPBE": -13.9, "spread": 2.9}}}, "doubts": ["Some of these results are doubtful; see the notes after them."], "notes_on_the_results": {"doubts": ["For the Al antisite with a vacancy: The potential's search left paths untried or unsettled that might be lower along a and along b.", "For the Ni antisite with a vacancy: The potential's search left paths untried or unsettled that might be lower along a and along b. On the potential it also had a lower form that was too wide, deep or tangled to be followed.", "For the divacancy: The potential's search left paths untried or unsettled that might be lower.", "For the Al interstitial: The potential's search left paths untried or unsettled that might be lower."]}}